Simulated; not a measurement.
{"property": "energy of a planar fault", "host": "Be", "host_structure": "hcp", "fault": "coherent twin boundary on (1 0 -1 2)", "series": ["The coherent twin boundary on (1 0 -1 2) in hcp crystals", "Planar faults in hcp Be"], "definition": "The energy is the excess over the perfect crystal, for each unit of the fault's area. The crystal is mirrored across the boundary.", "method": "r²SCAN, with plane waves and PAW, in a periodic cell of 52 atoms with no vacuum, and two boundaries in its 34 Å. The learned potential PET-MAD relaxed 22 shaken starts, of which 18 covered the two sides' translations, and 4 in cells doubled in the plane. r²SCAN relaxed the ideal structure, the potential's lowest and a shake of the best, with the atoms and the cell's third vector free. No atom was added or removed. The plane waves faded out smoothly about a cutoff of 300 eV, with Gaussian smearing of 0.2 eV, and energies are taken to zero width. It was relaxed on 18×8×2 k-points, and its energy is on 36×15×3. The DFT code's search for lower electronic states ran on each final structure, on the coarser mesh, and included magnetic ones. PBEsol, RPBE and LDA repeated it as single points on r²SCAN's structures, at 300, 300 and 300 eV. The structures were scaled by 0.997 for PBEsol, 1.008 for RPBE and 0.984 for LDA, which brings the pure host to that functional's own volume. There is no spin–orbit coupling, and no vibration or temperature. Neighbours are listed out to 2.70 Å, or to 1.22 times the nearest one's distance if that is more.", "known_errors": "Boundaries of this sort haven't been checked against measurements. Cells half as long again moved 14 faults' energies by 1.2 mJ/m² (0.5%) on average, and at most by 9 (2.5%). A search with about three times the starts changed none of 19 boundaries drawn at random. A metal's expansion is an estimate, corrected by the finer mesh's stress and a guessed stiffness, and can differ by 0.05 Å from its relaxed structure's.", "fault_energy_mJ_per_m2": {"r2SCAN": 718, "PBEsol": 703, "RPBE": 663, "LDA": 743}, "agreement": "The methods agree on the sign. They span 80, or 11% of their mean size.", "at_the_fault_r2SCAN": {"energy_for_each_cell_of_the_plane_meV": 537.3, "area_of_that_cell_ang2": 11.99, "on_the_coarser_mesh_mJ_per_m2": 716, "expansion_along_the_normal_ang": 0.03, "nearest_inequivalent_atoms": [{"element": "Be", "height_ang": -5.07, "neighbours_ang": "2 Be at 2.196, 1 Be at 2.205, 2 Be at 2.211, 1 Be at 2.235, 4 Be at 2.264, 2 Be at 2.271"}, {"element": "Be", "height_ang": -4.21, "neighbours_ang": "3 Be at 2.195, 2 Be at 2.207, 1 Be at 2.230, 4 Be at 2.262, 2 Be at 2.269"}, {"element": "Be", "height_ang": -3.74, "neighbours_ang": "1 Be at 2.174, 4 Be at 2.222, 1 Be at 2.230, 2 Be at 2.249, 2 Be at 2.262, 2 Be at 2.271"}, {"element": "Be", "height_ang": -2.85, "neighbours_ang": "1 Be at 2.179, 2 Be at 2.224, 3 Be at 2.232, 2 Be at 2.262, 2 Be at 2.269, 2 Be at 2.287"}, {"element": "Be", "height_ang": -2.45, "neighbours_ang": "3 Be at 2.178, 2 Be at 2.197, 2 Be at 2.207, 2 Be at 2.249, 2 Be at 2.262, 1 Be at 2.478"}, {"element": "Be", "height_ang": -1.57, "neighbours_ang": "2 Be at 2.123, 3 Be at 2.176, 2 Be at 2.262, 2 Be at 2.287, 2 Be at 2.327, 1 Be at 2.386"}, {"element": "Be", "height_ang": -1.11, "neighbours_ang": "2 Be at 2.161, 2 Be at 2.197, 1 Be at 2.223, 2 Be at 2.231, 2 Be at 2.262, 2 Be at 2.300, 1 Be at 2.386"}, {"element": "Be", "height_ang": 0.0, "neighbours_ang": "4 Be at 2.123, 5 Be at 2.162, 2 Be at 2.262"}, {"element": "Be", "height_ang": 0.0, "neighbours_ang": "1 Be at 2.165, 2 Be at 2.262, 4 Be at 2.300, 4 Be at 2.327, 2 Be at 2.478"}]}, "starts_on_the_coarser_mesh_r2SCAN": [{"start": "the ideal structure", "atoms": 52, "energy_mJ_per_m2": 716, "sideways_move_from_the_ideal_ang": 0.0, "ended": "as the one given"}, {"start": "the potential's lowest", "atoms": 52, "energy_mJ_per_m2": 714, "sideways_move_from_the_ideal_ang": 2.4}, {"start": "a shake of the best", "atoms": 52, "energy_mJ_per_m2": 716, "sideways_move_from_the_ideal_ang": 0.01}], "perfect_crystal_r2SCAN": {"space_group": "P6_3/mmc (194)", "unstrained_cell_to_which_the_indices_refer": {"a_ang": 2.262, "b_ang": 2.262, "c_ang": 3.57, "alpha": 90.0, "beta": 90.0, "gamma": 120.0}, "bulk_modulus_at_fixed_shape_and_sites_GPa": 125, "atoms": [{"element": "Be", "neighbours_ang": "6 Be at 2.211, 6 Be at 2.262"}]}, "structure_r2SCAN": {"space_group": "Pmmn (59)", "cell_ang": [[2.262, 0.0, 0.0], [0.0, 5.3, 0.0], [0.0, 0.0, 34.363]], "atoms_ang": ["Be 1.131 1.103 0.424", "Be 1.131 3.269 0.858", "Be 0.000 4.949 1.742", "Be 0.000 1.821 2.182", "Be 1.131 3.506 3.064", "Be 1.131 0.367 3.501", "Be 0.000 2.040 4.364", "Be 0.000 4.220 4.835", "Be 1.131 0.617 5.722", "Be 1.131 2.759 6.118", "Be 0.000 4.396 7.002", "Be 0.000 1.438 7.461", "Be 1.131 5.269 8.572", "Be 1.131 3.104 8.572", "Be 0.000 1.438 9.684", "Be 0.000 4.396 10.142", "Be 1.131 2.759 11.026", "Be 1.131 0.617 11.423", "Be 0.000 4.220 12.309", "Be 0.000 2.040 12.780", "Be 1.131 0.367 13.644", "Be 1.131 3.506 14.081", "Be 0.000 1.821 14.962", "Be 0.000 4.949 15.402", "Be 1.131 3.269 16.287", "Be 1.131 1.103 16.721", "Be 0.000 4.715 17.605", "Be 0.000 2.549 18.039", "Be 1.131 0.868 18.924", "Be 1.131 3.996 19.364", "Be 0.000 2.312 20.245", "Be 0.000 0.150 20.682", "Be 1.131 3.777 21.546", "Be 1.131 1.598 22.017", "Be 0.000 5.200 22.903", "Be 0.000 3.058 23.300", "Be 1.131 1.421 24.184", "Be 1.131 4.379 24.642", "Be 0.000 2.713 25.754", "Be 0.000 0.548 25.754", "Be 1.131 4.379 26.865", "Be 1.131 1.421 27.324", "Be 0.000 3.058 28.208", "Be 0.000 5.200 28.604", "Be 1.131 1.598 29.491", "Be 1.131 3.777 29.962", "Be 0.000 0.150 30.825", "Be 0.000 2.312 31.262", "Be 1.131 3.996 32.144", "Be 1.131 0.868 32.584", "Be 0.000 2.549 33.468", "Be 0.000 4.715 33.902"]}, "run_times": ["r²SCAN relaxation of the perfect crystal, in the DFT code (2 atoms): 10 s on 8 vCPUs (AMD EPYC).", "a search of a boundary's structures on the learned potential PET-MAD (52 atoms): 94 s on 16 vCPUs (AMD EPYC).", "r²SCAN relaxation of a fault, with single points of it and of the perfect crystal, in the DFT code (52 atoms): 288 s on 16 vCPUs (AMD EPYC).", "PBEsol search for the perfect crystal's volume, in the DFT code (2 atoms): 5 s on 8 vCPUs (AMD EPYC).", "PBEsol single points on r²SCAN's structures, in the DFT code (52 atoms): 80 s on 16 vCPUs (Intel Xeon 6975P-C).", "RPBE search for the perfect crystal's volume, in the DFT code (2 atoms): 5 s on 8 vCPUs (AMD EPYC).", "RPBE single points on r²SCAN's structures, in the DFT code (52 atoms): 110 s on 16 vCPUs (AMD EPYC 9755).", "LDA search for the perfect crystal's volume, in the DFT code (2 atoms): 4 s on 8 vCPUs (AMD EPYC).", "LDA single points on r²SCAN's structures, in the DFT code (52 atoms): 103 s on 16 vCPUs (Intel Xeon)."]}